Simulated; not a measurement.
{"subject": "Segregation of Sc to the Σ9 (114)[1-10] symmetric tilt boundary of Mo (bcc)", "series": ["Guests at the Σ9 (114)[1-10] symmetric tilt boundary of Mo (bcc), in which the guest changes", "Sc at the grain boundaries of Mo (bcc), in which the boundary changes", "Sc at the Σ9 (114)[1-10] symmetric tilt boundary of bcc metals, in which the host changes"], "method": "Plane-wave PAW r²SCAN, at a cutoff of 450 eV, with no spin–orbit coupling, zero-point energy or entropy. The periodic cell has 144 sites and one guest for every 0.84 nm² of the boundary, 8.9 Å from its images. Its size is fixed, and its second boundary, whose atoms are held, is 13.6 Å away. The learned potential PET-MAD proposed forms at the boundary from 25 starts. r²SCAN relaxed 7 of those forms, mostly the likeliest to be lowest. The perfect crystal, in a cell of 128 sites, was searched likewise. The starts had the guest both on sites and in holes, and an atom that it replaces goes to the perfect crystal. A guest beside a vacancy wasn't tried, and a large one may lie lower there. Relaxations ran to 0.015 eV/Å, looser than the program's default, on 5 k-points with a Gaussian smearing of 0.25 eV. Each energy is a single point on 24 k-points, at a smearing of 0.15 eV, with a search for lower electronic states, extrapolated to no smearing. In those the program solves a few k-points and interpolates to the rest, which isn't its default, and the search's trials take a coarser mesh. The other cells' meshes are about as dense. The other methods are such single points on r²SCAN's lowest structures, scaled to their own volume of Mo: PBEsol (300 eV, lengths × 0.9932) and RPBE (300 eV, lengths × 1.008). Neighbours are an element's atoms up to 1.25 times as far as its nearest. A segregation energy is a form's energy less that of the guest's lowest form in the perfect crystal, so a negative one means that the boundary binds it. Whether the guest would dissolve or precipitate isn't tested.", "known_errors": "In our tests on 14 cases in metals, twice the area moved the lowest segregation energy by 0.04 eV on average (6% of the mean size, and at most 0.20 eV), and the change in the work of separation by 0.05 eV on average (5% of the mean size, and at most 0.39 eV). Harder searches on other potentials found a form over 0.05 eV lower, in the bulk or at the boundary, in none of 40 random cases, and on the faces in 1 of 40.", "lab_check": "This sort missed its lab check, of segregation energies in metals. Differences between guests' enthalpies in one metal were off by 0.43 eV, or 139% of their measured size. The median of three of our higher-energy boundaries stood for a polycrystal. Ours is the lowest site's energy at 0 K, while a measurement is made hot, and averages over many sites.", "clean_boundary": {"method": "r²SCAN", "crystal": "bcc", "sigma": 9, "disorientation_deg": 38.94, "energy_J_m2": 2.092, "excess_volume_A": 0.28, "work_of_separation_J_m2": 4.62, "roomiest_hole_radius_A": 2.16, "roomiest_hole_radius_in_the_bulk_A": 1.76, "repeat_in_coincidence_cells": 1, "found_by": "A search of 4,079 trials on interatomic potentials, ranked by the learned PET-MAD, varied the grains' slide, the boundary's number of atoms and its repeat, at the crystal's composition. r²SCAN relaxed the lowest candidates, and this is the lowest of those that ended soundly, or the simplest that ties with it."}, "in_the_perfect_crystal": [{"form": "in place of Mo", "r²SCAN": {"site_without_the_guest": {"neighbours": "14 Mo at a mean 2.91 Å", "Voronoi_volume_A3": 15.6}, "guest_to_neighbours_A": {"Mo": [2.78, 2.78, 2.78, 2.78, 2.78, 2.78, 2.78, 2.78, 3.15, 3.15, 3.15, 3.15, 3.15, 3.15]}, "guest_Voronoi_volume_A3": 16.3, "largest_move_of_the_host_A": 0.05, "guest_Bader_charge_e": 1.36}}], "at_the_boundary": [{"form": "in place of Mo, 0.3 Å from the plane (the roomiest site)", "such_places_per_nm2": 4.75, "r²SCAN": {"site_without_the_guest": {"neighbours": "12 Mo at a mean 3.05 Å", "Voronoi_volume_A3": 19.3}, "guest_to_neighbours_A": {"Mo": [2.81, 2.98, 3.05, 3.08, 3.09, 3.1, 3.1, 3.1, 3.1, 3.14, 3.18, 3.32, 3.32, 3.36, 3.36]}, "guest_Voronoi_volume_A3": 20.3, "largest_move_of_the_host_A": 0.18, "guest_Bader_charge_e": 1.53, "segregation_energy_eV": -1.38}}, {"form": "in place of Mo, 2.1 Å from the plane", "such_places_per_nm2": 4.75, "r²SCAN": {"site_without_the_guest": {"neighbours": "13 Mo at a mean 2.90 Å", "Voronoi_volume_A3": 16.2}, "guest_to_neighbours_A": {"Mo": [2.62, 2.68, 2.87, 2.9, 2.9, 2.95, 3.12, 3.12, 3.12, 3.12, 3.19, 3.2]}, "guest_Voronoi_volume_A3": 18.5, "largest_move_of_the_host_A": 0.49, "guest_Bader_charge_e": 1.39, "segregation_energy_eV": -0.14}}, {"form": "in place of Mo, 1.9 Å from the plane", "such_places_per_nm2": 4.75, "r²SCAN": {"site_without_the_guest": {"neighbours": "9 Mo at a mean 2.82 Å", "Voronoi_volume_A3": 16.7}, "guest_to_neighbours_A": {"Mo": [2.57, 2.7, 2.86, 2.9, 2.9, 2.96, 3.11, 3.12, 3.12, 3.12]}, "guest_Voronoi_volume_A3": 18.4, "largest_move_of_the_host_A": 0.25, "guest_Bader_charge_e": 1.38, "segregation_energy_eV": -0.1}}, {"form": "on a site of Mo, whose atom it has pushed into a hole, 0.3 Å from the plane", "such_places_per_nm2": 4.75, "r²SCAN": {"site_without_the_guest": {"neighbours": "12 Mo at a mean 3.05 Å", "Voronoi_volume_A3": 19.3}, "guest_to_neighbours_A": {"Mo": [2.88, 3.08, 3.13, 3.13, 3.13, 3.14, 3.15, 3.15, 3.15, 3.2, 3.24, 3.25, 3.26, 3.36, 3.36, 3.37, 3.37]}, "guest_Voronoi_volume_A3": 20.6, "largest_move_of_the_host_but_for_the_pushed_atom_A": 1.23, "guest_Bader_charge_e": 1.57, "segregation_energy_eV": -0.09}}, {"form": "in place of Mo, 2.6 Å from the plane", "such_places_per_nm2": 4.75, "r²SCAN": {"site_without_the_guest": {"neighbours": "14 Mo at a mean 2.93 Å", "Voronoi_volume_A3": 16.1}, "guest_to_neighbours_A": {"Mo": [2.73, 2.73, 2.77, 2.82, 2.82, 2.86, 2.86, 2.92, 3.06, 3.06, 3.2, 3.2, 3.21, 3.28]}, "guest_Voronoi_volume_A3": 17.0, "largest_move_of_the_host_A": 0.1, "guest_Bader_charge_e": 1.39, "segregation_energy_eV": -0.03}}, {"form": "in place of Mo, 2.9 Å from the plane", "such_places_per_nm2": 4.75, "r²SCAN": {"site_without_the_guest": {"neighbours": "14 Mo at a mean 2.91 Å", "Voronoi_volume_A3": 15.7}, "guest_to_neighbours_A": {"Mo": [2.72, 2.72, 2.76, 2.82, 2.82, 2.86, 2.86, 2.92, 3.07, 3.07, 3.2, 3.2, 3.2, 3.29]}, "guest_Voronoi_volume_A3": 17.0, "largest_move_of_the_host_A": 0.47, "guest_Bader_charge_e": 1.39, "segregation_energy_eV": 0.0}}, {"form": "in place of Mo, on the plane (the tightest site)", "such_places_per_nm2": 4.75, "r²SCAN": {"site_without_the_guest": {"neighbours": "11 Mo at a mean 2.78 Å", "Voronoi_volume_A3": 15.1}, "guest_to_neighbours_A": {"Mo": [2.59, 2.64, 2.73, 2.73, 2.75, 2.75, 2.85, 3.0, 3.0, 3.03, 3.04]}, "guest_Voronoi_volume_A3": 16.2, "largest_move_of_the_host_A": 0.13, "guest_Bader_charge_e": 1.22, "segregation_energy_eV": 0.73}}], "lowest_form": {"segregation_energy_eV": {"r²SCAN": -1.38, "PBEsol": -1.26, "RPBE": -1.31}, "agreement": "The methods agree on the sign. In r²SCAN, PBEsol and RPBE the boundary binds the guest. They span 0.12 eV, or 9% of the largest."}, "cohesion": {"method": "The cell is parted at the weakest cut that was found for the clean boundary (others may be as weak) by 13 Å of vacuum, with a dipole correction, and relaxed. The change in the work of separation is the guest's energy on the faces less that in its lowest form at the boundary (Rice and Wang's measure), so a positive one strengthens it and a negative one embrittles it. This is ideal brittle parting, with no plasticity, and it matters only as far as the guest gathers there. r²SCAN relaxed 3 of the potential's forms on the faces.", "lab_check": "This sort passed its lab check, of the sign of a guest's effect on cohesion in metals. Most of those measurements are loose, and the size of the change is unchecked.", "with_the_guest_in_its_lowest_form_on_or_just_under_either_face": {"form": "in place of Mo, 0.2 Å beneath the outermost plane of a face", "r²SCAN": {"site_without_the_guest": {"neighbours": "8 Mo at a mean 2.81 Å"}, "guest_off_that_site_A": 0.43, "guest_to_neighbours_A": {"Mo": [2.9, 2.93, 2.93, 2.93, 2.97, 3.19, 3.19, 3.22, 3.22, 3.41]}, "largest_move_of_the_host_A": 0.46, "guest_Bader_charge_e": 1.4, "change_in_work_function_eV": -0.08, "segregation_energy_eV": -1.52}, "change_in_work_of_separation_eV_per_guest": {"r²SCAN": -0.15, "PBEsol": -0.23, "RPBE": -0.1}, "at_this_coverage": {"r²SCAN": {"J_m2": -0.03, "percent_of_the_clean_work": -0.6}}, "agreement": "The methods agree on the sign. In r²SCAN, PBEsol and RPBE it lowers the work of separation of the boundary. They span 0.13 eV, or 57% of the largest."}, "with_the_guest_left_where_that_cut_finds_it": "the same form"}, "structure": {"about": "The lowest form at the boundary, relaxed in r²SCAN, in Å, from the guest outwards. The boundary is normal to z.", "cell": [[8.912, 0.0, 0.0], [0.0, 9.452, 0.0], [0.0, 0.0, 27.294]], "atoms": "Sc 0.00 0.00 0.00; Mo 0.00 -2.81 -0.02; Mo 0.00 2.64 1.39; Mo 0.00 2.73 -1.36; Mo 2.27 0.47 2.04; Mo -2.27 0.47 2.03; Mo -2.25 2.13 0.00; Mo 2.25 2.13 0.00; Mo -2.27 0.54 -2.04; Mo 2.27 0.54 -2.04; Mo 0.00 -1.51 -2.75; Mo 0.00 -1.58 2.76; Mo -2.22 -2.05 -1.37; Mo 2.22 -2.05 -1.37; Mo 2.22 -2.12 1.37; Mo -2.22 -2.12 1.37; Mo 0.00 1.01 3.47; Mo 0.00 1.10 -3.44; Mo 4.45 -0.01 0.12; Mo 0.00 -4.21 -2.09; Mo 2.23 3.13 2.79; Mo -2.24 3.13 2.79; Mo 0.00 -4.30 2.05; Mo -2.23 3.23 -2.76; Mo 2.23 3.23 -2.76; Mo 2.23 -0.96 -4.25; Mo -2.23 -0.96 -4.25; Mo 2.23 -1.06 4.26; Mo -2.23 -1.06 4.26; Mo -4.46 -2.65 -0.02; Mo 2.27 4.72 0.24; Mo -2.27 4.72 0.24; Mo 4.45 2.64 1.38; Mo -4.45 2.74 -1.36; Mo -4.46 -1.51 -2.76; Mo 4.45 -1.60 2.77; Mo 2.23 -3.62 -3.48; Mo -2.23 -3.62 -3.48; Mo 2.23 -3.71 3.48; Mo -2.23 -3.71 3.48; Mo 0.00 3.67 4.28; Mo 2.22 1.55 4.98; Mo -2.22 1.55 4.98; Mo 2.22 1.64 -4.97; Mo 0.00 3.76 -4.26; Mo -2.23 1.64 -4.97; Mo 4.45 1.01 3.46; Mo 0.00 -0.45 -5.72; Mo -4.46 1.11 -3.45; Mo 0.00 -0.56 5.73; Mo 0.00 -3.07 -4.97; Mo 0.00 -3.17 4.96; Mo -4.46 -4.18 -2.05; Mo 4.45 -4.27 2.02; Mo 0.00 2.06 6.44; Mo 0.00 2.16 -6.43; Mo 4.45 3.67 4.27; Mo 4.46 3.76 -4.26; Mo 4.45 -0.45 -5.72; Mo 2.23 -2.56 -6.43; Mo -2.23 -2.56 -6.43; Mo 4.46 -0.55 5.73; Mo 2.23 -2.66 6.44; Mo -2.23 -2.66 6.44; Mo 4.45 -3.08 -4.98; Mo 4.45 -3.18 4.97; Mo 2.22 4.18 5.74; Mo -2.23 4.18 5.74; Mo 2.22 4.27 -5.72; Mo -2.23 4.27 -5.72; Mo 2.23 0.08 -7.22; Mo -2.23 0.08 -7.22; Mo 2.23 -0.02 7.24; Mo -2.23 -0.02 7.24; Mo 4.45 2.06 6.44; Mo 4.46 2.16 -6.42; Mo 0.00 -2.03 -7.93; Mo 0.00 -2.13 7.94; Mo 0.00 -4.65 -7.22; Mo 0.00 4.71 7.24; Mo 2.23 2.59 7.95; Mo -2.23 2.59 7.95; Mo 2.23 2.69 -7.93; Mo -2.23 2.69 -7.93; Mo 0.00 0.49 8.69; Mo 0.00 0.60 -8.70; Mo -4.46 -2.03 -7.93; Mo 4.45 -2.13 7.94; Mo 4.46 -4.65 -7.22; Mo 4.45 4.71 7.24; Mo 2.23 -1.52 -9.40; Mo -2.23 -1.52 -9.40; Mo 4.45 0.49 8.69; Mo 4.46 0.60 -8.70; Mo 2.23 -1.63 9.41; Mo -2.23 -1.63 9.41; Mo -2.23 -4.13 -8.70; Mo 2.23 -4.13 -8.70; Mo 0.00 3.09 9.41; Mo 2.23 -4.24 8.69; Mo 0.00 3.20 -9.39; Mo -2.23 -4.24 8.69; Mo -2.23 1.13 -10.18; Mo 2.23 1.13 -10.18; Mo -2.23 1.03 10.20; Mo 2.23 1.03 10.20; Mo 0.00 -3.59 -10.19; Mo 0.00 -3.70 10.20; Mo 4.45 3.09 9.41; Mo 4.46 3.20 -9.39; Mo 0.00 -0.99 -10.88; Mo 0.00 -1.10 10.91; Mo 4.46 -3.59 -10.19; Mo 2.23 3.63 10.91; Mo -2.23 3.63 10.91; Mo -2.23 3.73 -10.88; Mo 2.23 3.73 -10.88; Mo 0.00 1.60 11.61; Mo 4.45 -3.70 10.20; Mo 0.00 1.70 -11.66; Mo -4.46 -0.99 -10.88; Mo 4.45 -1.10 10.91; Mo 2.23 -3.13 11.61; Mo -2.23 -3.13 11.61; Mo 2.23 -3.03 -11.65; Mo -2.23 -3.03 -11.65; Mo 2.23 -0.46 -12.28; Mo -2.23 -0.46 -12.28; Mo 2.23 -0.58 12.29; Mo -2.23 -0.58 12.29; Mo 4.45 1.60 11.61; Mo 4.45 1.70 -11.66; Mo 0.00 4.15 12.29; Mo 0.00 4.26 -12.28; Mo 0.00 0.05 13.63; Mo 0.00 -2.58 -13.44; Mo 4.45 4.15 12.29; Mo 4.45 4.26 -12.28; Mo 2.23 2.14 -13.44; Mo -2.23 2.14 -13.44; Mo 4.45 0.05 13.63; Mo 4.45 -2.58 -13.44; Mo 2.23 -4.68 13.63; Mo -2.23 -4.68 13.63"}, "run_times": ["relaxations with the learned potential PET-MAD, which propose the guest's sites, 3 runs (128 to 144 atoms): 73 to 139 s each on 16 vCPUs (AMD EPYC, Intel Xeon).", "r²SCAN relaxation, 16 runs (128 to 145 atoms): 177 to 1,985 s each on 8 vCPUs (AMD EPYC, Intel Xeon).", "r²SCAN single point, with a search for lower electronic states, in the DFT code (128 atoms): 340 s on 16 vCPUs (AMD EPYC).", "r²SCAN single point, with a search for lower electronic states, in the DFT code, 11 runs (128 to 145 atoms): 33 to 117 s each on one H200.", "PBEsol stresses of the perfect crystal, for its lattice, in the DFT code (1 atoms): 5 s on 16 vCPUs (AMD EPYC).", "PBEsol single point, with a search for lower electronic states, in the DFT code, 3 runs (128 to 144 atoms): 23 to 37 s each on one H200.", "PBEsol single point, with a search for lower electronic states, in the DFT code, 2 runs (128 to 144 atoms): 144 to 545 s each on 16 vCPUs (AMD EPYC).", "RPBE stresses of the perfect crystal, for its lattice, in the DFT code (1 atoms): 4 s on 16 vCPUs (AMD EPYC).", "RPBE single point, with a search for lower electronic states, in the DFT code, 4 runs (128 to 144 atoms): 20 to 35 s each on one H200.", "RPBE single point, with a search for lower electronic states, in the DFT code, 2 runs (128 to 144 atoms): 100 to 686 s each on 16 vCPUs (AMD EPYC).", "PBEsol single point, with a search for lower electronic states, in the DFT code (144 atoms): 27 s on one H100.", "r²SCAN relaxation, 5 runs (144 to 145 atoms): 19 to 30 s each on one H200.", "r²SCAN single point, with a search for lower electronic states, in the DFT code (144 atoms): 96 s on one H100."]}